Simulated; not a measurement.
{"formula": "ScAs3S6", "space_group": "P2_1/m", "property": "quasiparticle band gap", "method": {"name": "G₀W₀ from r²SCAN, without phonons or spin–orbit coupling, but for the values that name the coupling", "program": "dft", "known_error": "In our tests on 44 semiconductors without heavy atoms, none an oxide, G₀W₀ from r²SCAN missed the measured band gap by 0.15 eV on average, and was more often too wide."}, "notes": ["For the gap with spin–orbit coupling, each band edge is moved as the coupling moves it in r²SCAN.", "The DFT code gives the quasiparticle levels, and our own scripts extrapolate them in plane waves and k-points and interpolate them onto a denser mesh of k-points.", "Coordinates of k are in the reciprocal axes of the conventional cell."], "caution": "Some of these results are doubtful; see the notes after them.", "values": {"band_gap_eV": 1.4, "gap_type": "direct, or nearly so", "valence_top_at": "near k = (0.16, 0, 0.17)", "conduction_bottom_at": "near k = (0.16, 0, 0.17)", "least_direct_gap_eV": 1.4, "numerical_error_eV": 0.06, "quasiparticle_weight_at_valence_top": 0.75, "quasiparticle_weight_at_conduction_bottom": 0.77, "gap_between_the_same_states_in_r²SCAN_eV": 0.79, "gap_between_the_same_states_with_bare_exchange_eV": 6.4, "band_gap_with_spin_orbit_eV": 1.39, "least_direct_gap_with_spin_orbit_eV": 1.39}, "structure": {"cell": {"a": 10.921, "b": 3.531, "c": 11.407, "beta": 101.94}, "sites": [["Sc", "2e", 0.1827, 0.25, 0.0266], ["As", "2e", 0.3308, 0.25, 0.426], ["As", "2e", 0.6021, 0.25, 0.1546], ["As", "2e", 0.9607, 0.25, 0.72], ["S", "2e", 0.1191, 0.25, 0.4318], ["S", "2e", 0.2558, 0.25, 0.7905], ["S", "2e", 0.6226, 0.25, 0.4379], ["S", "2e", 0.6296, 0.25, 0.9642], ["S", "2e", 0.7835, 0.25, 0.7922], ["S", "2e", 0.9636, 0.25, 0.1042]], "relaxed_in": "r²SCAN+rVV10", "starting_structure": "a guess, made by putting other elements into a known structure and scaling its cell"}, "ground_state": {"method": "r²SCAN+rVV10", "program": "dft", "energy_above_hull_meV_per_atom": 63, "band_gap_eV": 0.75, "magnetic_order": "none"}, "notes_on_the_results": {"notes": ["G₀W₀ starts from r²SCAN without rVV10, whose gap on this structure is 0.79 eV.", "Other k-points, in another valley or along a flat band, lie so near an edge in energy that whether the gap is direct is too close to tell. Taken at face value, the valence band is 0.12 eV lower at a point near k = (0.5, 0.09, 0) than at a point near k = (0.16, 0, 0.17).", "On 18 k-points, with the screening and the empty bands cut off at 100 eV, G₀W₀'s gap is an unconverged 1.30 eV. Extrapolating the mesh, from 6 and 18 points, changes that by +0.01 eV. Extrapolating the basis, by runs with harder PAW files and cutoffs of up to 260 eV on a coarser mesh, and by a remainder that is fitted to higher cutoffs in small cells, changes it by +0.10 eV. An edge lies between the mesh's points, where the correction is interpolated. The numerical error is about ±0.06 eV, mostly from the basis.", "Spin–orbit coupling changes r²SCAN's gap by under 0.02 eV."]}, "run_times": {"this_property": ["G₀W₀@r²SCAN quasiparticle energies with their ground state, 3 runs (20 atoms): from 42 s (3 k-points, 1,069 bands, 100 eV screening cutoff) to 83 s (6 k-points, 1,069 bands, 100 eV screening cutoff) on 4 vCPUs (Intel Xeon), summing to 3.1 min.", "G₀W₀@r²SCAN quasiparticle energies with their ground state, 2 runs (20 atoms): 50 s (3 k-points, 2,163 bands, 165 eV screening cutoff) and 56 s (18 k-points, 1,069 bands, 100 eV screening cutoff) on 16 vCPUs (Intel Xeon).", "G₀W₀@r²SCAN quasiparticle energies with their ground state (20 atoms, 3 k-points, 4,189 bands, 260 eV screening cutoff): 2.3 min on 60 vCPUs (Intel Xeon).", "r²SCAN+rVV10 single point with band energies, 2 runs (20 atoms, 56 k-points): 9 s (bands at 7 k-points) and 11 s (bands at 5 k-points) on 16 vCPUs (Intel Xeon).", "r²SCAN single point (20 atoms, 24 k-points): 11 s on 4 vCPUs (AMD EPYC).", "r²SCAN single point (20 atoms, 96 k-points): 8 s on 16 vCPUs (AMD EPYC).", "r²SCAN single point with band energies, 3 runs (20 atoms, 56 k-points): from 7 s (bands at 12 k-points) to 19 s (bands at 111 k-points) on 16 vCPUs (AMD EPYC), summing to 34 s.", "r²SCAN+SOC single point with band energies (20 atoms, 32 k-points, with a search for the band edges over many further k-points): 26 s on 16 vCPUs (Intel Xeon).", "r²SCAN single point with band energies (20 atoms, 56 k-points, bands at 5 k-points): 8 s on 16 vCPUs (Intel Xeon).", "Together these used 3.4 vCPU-hours."]}}